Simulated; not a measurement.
{"series": "H at the Σ13 (510)[001] symmetric tilt boundary of bcc metals", "what_changes": "the host", "about": "These values are gathered from the members' own records, and the series may have further members that aren't given here. A pair of members is compared in the methods that have both. The methods disagree on it if two put it in opposite orders, each by more than any stated margin, and it's otherwise too close to tell if one is within that margin. Signs are counted likewise. A percentage is null where the mean size is within the margin. Agreement between methods doesn't show that they're right.", "quantities": [{"quantity": "segregation energy, in eV: the guest's lowest form at the boundary less its lowest in the bulk, so negative where it's bound", "methods_and_checks": ["r²SCAN relaxations, from a learned potential's search, with the other methods as single points on those structures, scaled to their own lattices. They're at 0 K, with one guest in a small periodic cell. In our tests on 14 cases in metals, twice the area moved the lowest segregation energy by 0.04 eV on average (6% of the mean size, and at most 0.20 eV), and the change in the work of separation by 0.05 eV on average (5% of the mean size, and at most 0.39 eV). Harder searches on other potentials found a form over 0.05 eV lower, in the bulk or at the boundary, in none of 40 random cases, and on the faces in 1 of 40. This sort missed its lab check, of segregation energies in metals. Differences between guests' enthalpies in one metal were off by 0.43 eV, or 139% of their measured size. The median of three of our higher-energy boundaries stood for a polycrystal. Ours is the lowest site's energy at 0 K, while a measurement is made hot, and averages over many sites."], "members": [{"member": "Mo", "r²SCAN": -1.0, "PBEsol": -1.05, "RPBE": -0.94}, {"member": "W", "r²SCAN": -1.24, "PBEsol": -1.28, "RPBE": -1.19}], "agreement": {"margin": 0.05, "all methods": {"on_each_member's_sign": {"agree": 2, "disagree": 0}, "on_each_pair's_order": {"agree": 1, "disagree": 0}}, "PBEsol against r²SCAN": {"on_each_member's_sign": {"agree": 2, "disagree": 0}, "on_each_pair's_order": {"agree": 1, "disagree": 0}, "mean_difference": -0.045, "mean_absolute_difference_as_percent_of_the_mean_size": 4.0, "mean_absolute_difference_in_changes_between_members_as_percent_of_their_mean_size": 4.2}, "RPBE against r²SCAN": {"on_each_member's_sign": {"agree": 2, "disagree": 0}, "on_each_pair's_order": {"agree": 1, "disagree": 0}, "mean_difference": 0.055, "mean_absolute_difference_as_percent_of_the_mean_size": 4.9, "mean_absolute_difference_in_changes_between_members_as_percent_of_their_mean_size": 4.2}}}, {"quantity": "change in the ideal work of separation, in eV for each guest, when the boundary is parted into two free faces, with the guest in its lowest form on or just under either face", "methods_and_checks": ["r²SCAN relaxations, from a learned potential's search, with the other methods as single points on those structures, scaled to their own lattices. They're at 0 K, with one guest in a small periodic cell. In our tests on 14 cases in metals, twice the area moved the lowest segregation energy by 0.04 eV on average (6% of the mean size, and at most 0.20 eV), and the change in the work of separation by 0.05 eV on average (5% of the mean size, and at most 0.39 eV). Harder searches on other potentials found a form over 0.05 eV lower, in the bulk or at the boundary, in none of 40 random cases, and on the faces in 1 of 40. This sort passed its lab check, of the sign of a guest's effect on cohesion in metals. Most of those measurements are loose, and the size of the change is unchecked."], "members": [{"member": "Mo", "r²SCAN": -0.42, "PBEsol": -0.28, "RPBE": -0.39}, {"member": "W", "note": "The host's moves on the faces count from a stored cell, which moves by up to 0.3 Å with no guest.", "r²SCAN": -0.63, "PBEsol": -0.51, "RPBE": -0.63}], "agreement": {"margin": 0.05, "all methods": {"on_each_member's_sign": {"agree": 2, "disagree": 0}, "on_each_pair's_order": {"agree": 1, "disagree": 0}}, "PBEsol against r²SCAN": {"on_each_member's_sign": {"agree": 2, "disagree": 0}, "on_each_pair's_order": {"agree": 1, "disagree": 0}, "mean_difference": 0.13, "mean_absolute_difference_as_percent_of_the_mean_size": 24.8, "mean_absolute_difference_in_changes_between_members_as_percent_of_their_mean_size": 9.5}, "RPBE against r²SCAN": {"on_each_member's_sign": {"agree": 2, "disagree": 0}, "on_each_pair's_order": {"agree": 1, "disagree": 0}, "mean_difference": 0.015, "mean_absolute_difference_as_percent_of_the_mean_size": 2.9, "mean_absolute_difference_in_changes_between_members_as_percent_of_their_mean_size": 14.3}}}]}